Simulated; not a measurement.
{"reaction": "HfI4 + H → HfI3 + HI", "what": "Abstraction in the gas: H takes I from Hf.", "about": "One reaction of two uncharged molecules in the gas. The first is a precursor for atomic layer or chemical vapour deposition, a fragment of one or the product of its earlier exchanges, and the other a co-reactant, etchant, by-product or radical that it may meet. Such reactions run where doses overlap, and are only analogues of those on a surface. The reaction was listed by rule, so the same pair may react faster in another way, and its molecules may never have been made. Each is taken as a monomer, though some, such as BH3 and many of Al's, dimerise. Formulas show which atoms are joined, and no multiple bonds.", "method": {"program": "PySCF 2.15.1, in Gaussian basis sets with density fitting. Elements beyond Kr have scalar-relativistic core potentials, and lighter ones no relativity.", "search": "The learned potential OrbMol-v2 searched each molecule's shapes, conformers and spins. It sought the path from random guesses with the bonds half made, and by drawing the free molecules together, and followed each saddle down on both sides. Isomers of one complex are taken to interconvert freely.", "structures": "The lowest few forms of each molecule and the lowest path's saddles were relaxed in ωB97X-D3(BJ), in def2-TZVP with def2-SVP on C and H. So were that path's intermediates, and the reactants' complex and the deepest one where the potential binds them by over 34 kJ/mol, in one whole spin. That functional also gave the harmonic vibrations (by finite differences), the dipoles, the Mayer bond orders and the Hirshfeld charges, whose free atoms are spherical, spin-restricted Hartree–Fock ones.", "energies": "Single points on those structures in def2-TZVPD, with no counterpoise correction. ωB97M-V is the main method, and each molecule has the spin that is lowest in it. Open shells are unrestricted, and so is a singlet saddle, pair's complex or molecule with a partly filled d shell, where ωB97X-D3(BJ) finds that lower. Those states were tested for stability only in that functional, from which the others start. The d⁰ molecules of Cr, Ru and Os were tested too, unless a doubt says otherwise, but are taken as open shells only where all four functionals prefer that by 8 kJ/mol or more, since exact exchange favours it. Other singlet molecules are restricted and untested. r²SCAN has no exact exchange, and usually puts barriers too low. Spin–orbit coupling is left out, but for the levels of free O, OH and halogen atoms, which are from separate first-order PBE0 runs in our DFT code.", "CCSD(T)": "On restricted Hartree–Fock orbitals with a frozen core, in def2-TZVPP, plus MP2's change on going to def2-QZVPP. It isn't extrapolated to a complete basis. Transition metals' outer s and p shells, and the d shells of Ga to Br and In to I, are correlated in these valence bases with no counterpoise correction, which overbinds their saddles and complexes (by up to 26 kJ/mol, or 39%, in a few tests in MP2).", "thermal_terms": "Ideal gases at 1 bar, of rigid rotors with unscaled harmonic vibrations, each in one conformer. The entropy of modes under about 100 cm⁻¹ is damped by Grimme's formula. All the methods share these terms.", "rates": "Transition-state theory from the free reactants over each saddle, with Eckart's tunnelling. That is in series with their meeting, as hard spheres 5 Å across, and with the products' parting, by detailed balance with such a meeting (or for a single product, with its falling apart at kT/h). They're forward rates, in the limit of high pressure, with any complex in a steady state. An error of 10 kJ/mol changes one eightfold at 300 °C. The shared entropies' error can be tenfold too, and isn't in the spread."}, "known_errors": ["Against measurements on small molecules, ωB97M-V missed three of our five marks. Its reaction enthalpies are off by 7 kJ/mol on average (8%) in 27 cases with no transition metal, which passed, and by 20 (24%) in 14 with one, which missed. Its 16 rates of abstraction are off threefold on average, which passed. Its 12 other rates are off twentyfold, and their changes between like cases by 106%, which missed. The worst are its only two of transition metals: Ti(NMe2)4 with NH3 is ten million times too slow, for no known reason, and Fe(CO)4 with H2, which changes spin, 20,000 times too fast. Its 20 activation energies are off by 7 kJ/mol (42%), which missed. In that order CCSD(T), which lacks that Ti case, is off by 6%, 16%, elevenfold, eightfold and 21%. Four more cases have no calculated rate. Nearly all the rates are of silanes and germanes, and none is of Mo, W, Ru, Rh or Ir, nor of an exchange between centres, a silylation, an addition to an oxo or a transfer of O.", "In 47 random cases with a rate, most of them small, a separate search from other random starts gave one over ten times higher in 1 (2%), by 300,000 times, and over ten times lower in 2.", "DFT refines only the potential's lowest saddle for a stage, unless that fails. "], "molecules": {"HfI4": {"spin": "singlet", "reacting_bonds": ["Hf–I 2.64 Å, order 1.26"], "charges_e": ["Hf +0.39"], "dipole_D": 0.0, "symmetry_number": 12}, "H": {"spin": "doublet", "dipole_D": 0.0, "symmetry_number": 1}, "HfI3": {"spin": "doublet", "charges_e": ["Hf +0.37"], "dipole_D": 0.01, "symmetry_number": 6}, "HI": {"spin": "singlet", "reacting_bonds": ["H–I 1.61 Å, order 0.99"], "dipole_D": 0.51, "symmetry_number": 1}}, "reaction_enthalpy_at_298_K_kJ_mol": {"ωB97M-V": 45.6, "PW6B95-D3(BJ)": 59.3, "PBE0-D3(BJ)": 60.1, "r²SCAN-D4": 52.8, "CCSD(T)": 60.1, "range": "14.5 kJ/mol, 26% of their mean size", "signs": "agree"}, "of_which_zero_point_kJ_mol": 12.0, "reaction_entropy_at_298_K_J_mol_K": 61.8, "ωB97M-V_reaction_free_energy_at_1_bar_kJ_mol": {"100 °C": 22.0, "200 °C": 15.4, "300 °C": 9.0, "400 °C": 2.7}, "paths": [{"whole_spin": "doublet", "tries": 240, "path": "The lowest found. A lower one may exist.", "stages": [{"saddle_between": "the reactants' complex and an intermediate with both the old and the new bonds, by descents in DFT", "imaginary_mode_cm-1": "54i", "enthalpy_over_the_free_reactants_at_298_K_kJ_mol": {"ωB97M-V": 38.6, "PW6B95-D3(BJ)": 44.7, "PBE0-D3(BJ)": 43.5, "r²SCAN-D4": 35.4, "CCSD(T)": 50.3, "range": "14.9 kJ/mol, 35% of their mean size", "signs": "agree"}, "of_which_zero_point_kJ_mol": 12.0, "entropy_at_298_K_J_mol_K": -63.1, "parting": ["Hf–I 4.24 Å, order 0.09"], "forming": ["H–I 1.63 Å, order 0.87"], "other_bonds_between_the_two": ["Hf–H 2.61 Å, order 0.14"], "charge_on_the_first_reactants_atoms_e": -0.03, "spin_on_them": 0.97, "structure_Å": "Hf 0.00 0.00 0.00; I 0.50 0.31 2.58; I -2.10 -3.60 0.78; I 1.73 -1.28 -1.53; I -2.16 1.09 -1.07; H -1.29 -2.22 0.47"}], "lowest_complexes_found": [{"what": "the reactants' complex", "enthalpy_over_the_free_reactants_at_298_K_kJ_mol": {"ωB97M-V": -30.5, "PW6B95-D3(BJ)": -39.0, "PBE0-D3(BJ)": -37.2, "r²SCAN-D4": -44.7, "range": "14.2 kJ/mol, 38% of their mean size", "signs": "agree"}, "entropy_at_298_K_J_mol_K": -73.7, "parting": ["Hf–I 2.73 Å, order 0.93"], "forming": ["H–I 2.16 Å, order 0.31"], "other_bonds_between_the_two": ["Hf–H 1.99 Å, order 0.50"], "charge_on_the_first_reactants_atoms_e": 0.03, "spin_on_them": 0.72}]}], "rates": {"°C": [100, 200, 300, 400], "log10_rate_constant_cm3_per_molecule_and_s": {"ωB97M-V": [-15.1, -13.8, -13.0, -12.4], "PW6B95-D3(BJ)": [-16.0, -14.5, -13.6, -12.9], "PBE0-D3(BJ)": [-15.8, -14.4, -13.5, -12.8], "r²SCAN-D4": [-14.7, -13.5, -12.7, -12.2], "CCSD(T)": [-16.8, -15.1, -14.1, -13.3], "range": [2.1, 1.6, 1.4, 1.1]}, "ωB97M-V_log10_chance_per_collision": [-6.5, -5.2, -4.4, -3.9], "ωB97M-V_limited_at_300_°C_by": "a saddle", "ωB97M-V_tunnelling_factor_at_the_highest_saddle": [1.0, 1.0, 1.0, 1.0]}, "doubts": ["An open 5d shell has strong spin–orbit coupling, which is left out, and can move these energies by tens of kJ/mol.", "Some of these results are doubtful; see the notes after them."], "notes_on_the_results": {"doubts": ["DFT didn't confirm the potential's lowest saddle for a stage of the doublet path, so the one given is from its next, which was up to 39 kJ/mol higher.", "In DFT the doublet path stops at an intermediate, and the rest of the way wasn't followed, so a higher saddle may have been missed."]}, "run_times": ["search over shapes, conformers and spins, with the learned potential OrbMol-v2, 3 runs (2 to 5 atoms): 7 to 14 s each on 4 vCPUs (AMD EPYC, Intel Xeon).", "ωB97X-D3(BJ) relaxations and vibrations, and single points in four functionals, in PySCF (5 atoms): 308 s on 8 vCPUs (AMD EPYC).", "ωB97X-D3(BJ) relaxations and vibrations, and single points in four functionals, in PySCF, 2 runs (1 to 2 atoms): 3 to 11 s each on 4 vCPUs (AMD EPYC).", "ωB97X-D3(BJ) relaxations and vibrations, and single points in four functionals, in PySCF (4 atoms): 562 s on 16 vCPUs (Intel Xeon).", "search for a reaction's path, with the learned potential OrbMol-v2, 2 runs (6 atoms): 113 to 244 s each on 16 vCPUs (AMD EPYC).", "ωB97X-D3(BJ) saddle search and vibrations, and single points in four functionals, in PySCF (6 atoms): 7,181 s on 8 vCPUs (AMD EPYC).", "ωB97X-D3(BJ) relaxation of a complex, its vibrations, and single points in four functionals, in PySCF (6 atoms): 1,187 s on 8 vCPUs (AMD EPYC).", "CCSD(T) in a triple-zeta basis, and MP2 in that and a quadruple-zeta one, in PySCF (6 atoms): 8,761 s on 32 vCPUs (AMD EPYC).", "CCSD(T) in a triple-zeta basis, and MP2 in that and a quadruple-zeta one, in PySCF, 2 runs (4 to 5 atoms): 1,367 to 2,477 s each on 16 vCPUs (AMD EPYC, Intel Xeon).", "CCSD(T) in a triple-zeta basis, and MP2 in that and a quadruple-zeta one, in PySCF, 2 runs (1 to 2 atoms): 2 to 5 s each on 4 vCPUs (AMD EPYC)."]}